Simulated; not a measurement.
{"material": "Pmmn CrSBr(001) on I-42d CdSnP₂(110)", "family": "junctions of semiconductors and insulators", "design": {"substrate": "CdSnP2", "film": "CrSBr", "fit": 1}, "method": "One abrupt interface between two stoichiometric slabs in vacuum, at 0 K, with the film strained to the substrate. Indices are on the axes of each space group's standard setting. Each crystal was relaxed beforehand in r²SCAN+rVV10 in VASP. The learned potential PET-MAD ranked its faces and endings, and with D3 chose the arrangement, and but for magnetic metals and some other magnets set the film's thinning and inner displacements and each slab's far face, which DFT holds as they are. r²SCAN+rVV10 in our DFT code (PAW, 480 eV, dipole correction) relaxed up to 6 Å on each side of the interface, and the same atoms of each slab alone, for up to three pairs of endings. The values are those of the pair with the highest work of separation less the cost of its two cuts, which is the potential's less what the bare slabs gain in DFT. Band edges are those of the unstrained bulk crystals in HSE06, plus any spin–orbit shift from r²SCAN in VASP, lined up by the atoms' potentials in each slab's middle, and followed to the interface along any field there.", "check_against_measurements": {"summary": "The valence offsets were compared with published measurements on 103 pairs, whatever face was measured, and the conduction offsets on 40, many of them derived from measured gaps. They were 0.91 and 0.93 eV off (root mean square). Half of the valence offsets were within 0.38 eV, but 19 missed by over 1 eV, and the worst by 3.9 eV. Sorted afterwards, those with a face that is said to be made neutral by a partly filled plane, or with a warning of a field, did no better than predicting no change, and those with a gap of over 6 eV were about 1.2 eV off. The work and the dipole are unchecked. About a fifth of the library was added after this comparison: most of its magnets, ordered alloys and semimetals, every crystal of over 24 atoms, and those with Pr, Nd or a noble gas.", "properties": {"valence offset": {"bar": "missed, with a mean error in a change of 0.92 eV, against a bar of 0.35 and 1.76 for predicting no change", "least_change_taken_as_resolved": "0.95 eV"}, "conduction offset": {"bar": "missed, with a mean error in a change of 0.70 eV, against a bar of 0.35 and 1.42 for predicting no change", "least_change_taken_as_resolved": "0.95 eV"}}}, "known_limit": "Our DFT code often warns that a k-mesh, which is shifted off Γ, lacks the crystal's symmetry. For 107 bulk crystals with that warning, the HSE06 gaps were within 0.1 eV of VASP's. Its effect on the slabs is untested.", "warnings": ["HSE06 can miss a magnet's gap by over 1 eV. It makes those of iron(III)'s and chromium(III)'s oxides too wide, and those of manganese(II)'s compounds too narrow.", "Nothing tests how far the two crystals would react in time, or whether this interface could be grown. Other faces, endings or oxygen contents can give very different values."], "substrate": {"formula": "CdSnP2", "space_group": "I-42d", "lattice_lengths_A": [5.911, 5.911, 11.564], "face": "(110)", "cells_in_the_ending": 1, "outer_planes_before_relaxing": "CdSnP₂, CdSnP₂ at 2.1 Å", "on_the_relaxed_bare_face": "each element's outermost atom lies at a depth of 0.0 Å for P, 0.8 Å for Cd and 0.8 Å for Sn", "hse06_gap_eV": 1.2, "r2scan_rvv10_gap_without_spin_orbit_coupling_eV": 0.82, "spin_orbit_coupling_included": true, "bare_ionisation_energy_eV": 5.59, "bare_electron_affinity_eV": 4.39}, "film": {"formula": "CrSBr", "space_group": "Pmmn", "lattice_lengths_A": [3.525, 4.746, 7.974], "face": "(001)", "cells_in_the_ending": 1, "outer_planes_before_relaxing": "Br, Cr at 1.8 Å, S at 2.2 Å", "on_the_relaxed_bare_face": "each element's outermost atom lies at a depth of 0.0 Å for Br, 1.8 Å for Cr and 2.2 Å for S", "note": "The lattice lengths are the unstrained crystal's, and the bare levels the strained film's.", "hse06_gap_eV": 1.73, "r2scan_rvv10_gap_without_spin_orbit_coupling_eV": 0.89, "spin_orbit_coupling_included": true, "bare_ionisation_energy_eV": 6.81, "bare_electron_affinity_eV": 5.08}, "fit": "6 cells of CrSBr(001) on 2 of CdSnP₂(110), with [210] along [1-10], in 96.7 Å² and 196 atoms; the film is strained by +0.5% and −4.1% in the plane and +2.0% along its normal", "values": {"valence_offset_eV": -1.12, "conduction_offset_eV": -0.58, "work_of_separation_J_per_m2": 0.19, "shortest_distance_across_A": 3.49, "interface_dipole_eV": 0.1, "alignment": "staggered (type II), with the lower conduction edge in CrSBr and the higher valence edge in CdSnP₂"}, "standard_errors": {}, "definitions": {"valence_offset_eV": "The film's valence edge less the substrate's.", "conduction_offset_eV": "The film's conduction edge less the substrate's.", "work_of_separation_J_per_m2": "The energy to part the interface into two relaxed slabs, with the film still strained.", "shortest_distance_across_A": "The shortest distance between an atom of the substrate and one of the film.", "interface_dipole_eV": "How far joining raises the film's levels against the substrate's, from where a common vacuum level puts them."}, "search": ["the learned potential PET-MAD, with D3's dispersion, relaxed 32 placings, and has a work of separation of 0.16 J/m² for this one", "CdSnP₂ ends, before relaxing and in one cell of its face, in CdSnP₂, CdSnP₂ at 2.1 Å", "CrSBr ends, before relaxing and in one cell of its face, in Br, Cr at 1.8 Å, S at 2.2 Å", "the potential has no spin, and was given Al in place of Cr", "in the search, magnetic CrSBr kept its bulk's structure throughout"], "other_endings": [], "bonding": "shortest distance across 3.49 Å (Br–P, the film's atom first); contacts within 1.17 times their covalent radii and 0.7 Å of both atoms' shortest: none", "magnetism": ["bulk CrSBr is ferromagnetic, with 3.1 µB on Cr and 3.0 µB for each formula unit, which came lowest from 7 collinear starts in VASP's r²SCAN before it was relaxed, though another nearly ties with it; longer and non-collinear orders weren't tried, and the real crystal's may differ", "in our DFT code's spheres, which differ from VASP's, its magnetic atoms nearest the interface have 2.8 µB on Cr, against 2.8 µB on Cr at the bare face; inside the slab they have 2.7 µB on Cr", "CrSBr's spin–orbit shifts are for one arbitrary direction of its spins", "with spins started as in the bulk, the joined cell has 108.0 µB, and its parts 108.0"], "moments_of_the_structures_atoms_bohr_magnetons": [-0.0, -0.0, -0.0, 0.0, -0.0, -0.0, -0.0, -0.0, -0.0, -0.0, 0.0, -0.0, -0.0, -0.0, -0.0, -0.0, -0.0, -0.0, 0.0, -0.0, -0.0, -0.0, -0.0, -0.0, -0.0, -0.0, 0.0, -0.0, -0.0, -0.0, -0.0, -0.0, -0.0, -0.0, 0.0, -0.0, -0.0, -0.0, 0.0, -0.0, -0.0, -0.0, 0.0, -0.01, -0.0, -0.0, -0.0, -0.0, -0.0, -0.0, -0.0, -0.0, -0.0, -0.0, 0.0, -0.0, -0.0, -0.0, -0.0, -0.0, -0.0, -0.0, 0.0, -0.0, -0.0, -0.0, -0.0, -0.0, -0.0, -0.0, 0.0, -0.0, -0.0, -0.0, -0.0, -0.0, -0.0, 0.0, 0.0, -0.0, -0.0, -0.0, 0.0, -0.0, -0.0, -0.0, 0.0, -0.0, 0.01, 2.74, -0.1, -0.1, 2.74, 0.01, 0.01, 2.74, -0.1, -0.1, 2.74, 0.01, 0.01, 2.75, -0.1, -0.1, 2.75, 0.01, 0.01, 2.74, -0.1, -0.1, 2.74, 0.01, 0.01, 2.74, -0.1, -0.1, 2.74, 0.01, 0.01, 2.75, -0.1, -0.1, 2.75, 0.01, 0.01, 2.74, -0.1, -0.1, 2.74, 0.01, 0.01, 2.74, -0.1, -0.1, 2.74, 0.01, 0.01, 2.75, -0.1, -0.1, 2.75, 0.01, 0.01, 2.74, -0.1, -0.1, 2.74, 0.01, 0.01, 2.74, -0.1, -0.1, 2.74, 0.01, 0.01, 2.75, -0.1, -0.1, 2.75, 0.01, 0.01, 2.74, -0.1, -0.1, 2.74, 0.01, 0.01, 2.74, -0.1, -0.1, 2.74, 0.01, 0.01, 2.75, -0.1, -0.1, 2.75, 0.01, 0.01, 2.74, -0.1, -0.1, 2.74, 0.01, 0.01, 2.74, -0.1, -0.1, 2.74, 0.01, 0.01, 2.75, -0.1, -0.1, 2.75, 0.01], "structure": {"cell_A": [[4.898, 6.775, 0.0], [-9.371, 6.775, 0.0], [0.0, 0.0, 60.48]], "symbols": "P Cd Sn P P Cd Sn P P Cd Sn P P Cd Sn P P Cd Sn P P Cd Sn P P Cd Sn P P Cd Sn P P Cd Sn P P Cd Sn P P Cd Sn P P Cd Sn P P Cd Sn P P Cd Sn P P Cd Sn P P Cd Sn P P Cd Sn P P Cd Sn P P Cd Sn P P Cd Sn P P Cd Sn P P Cd Sn P Br Cr S S Cr Br Br Cr S S Cr Br Br Cr S S Cr Br Br Cr S S Cr Br Br Cr S S Cr Br Br Cr S S Cr Br Br Cr S S Cr Br Br Cr S S Cr Br Br Cr S S Cr Br Br Cr S S Cr Br Br Cr S S Cr Br Br Cr S S Cr Br Br Cr S S Cr Br Br Cr S S Cr Br Br Cr S S Cr Br Br Cr S S Cr Br Br Cr S S Cr Br Br Cr S S Cr Br", "substrate_atoms": 88, "positions_from_the_learned_potential_A": [[2.39, 6.08, 6.97], [2.16, 3.69, 7.74], [4.49, 6.94, 7.77], [-0.14, 2.6, 7.24], [-1.05, 5.94, 9.39], [-5.75, 6.76, 9.28], [-1.15, 3.43, 9.4], [-5.75, 9.33, 9.48], [0.04, 2.58, 11.47], [-0.01, 0.01, 11.54], [2.43, 3.39, 11.53], [2.46, 5.91, 11.51], [-5.77, 9.29, 13.56], [-1.12, 3.39, 13.6], [-5.8, 6.78, 13.6], [-1.05, 5.95, 13.63], [2.52, 5.95, 15.65], [2.45, 3.39, 15.69], [0.0, 0.0, 15.69], [0.03, 2.51, 15.72], [-1.08, 5.9, 17.74], [1.33, 6.78, 17.78], [-1.12, 3.39, 17.78], [-5.73, 9.34, 17.81], [0.07, 2.57, 19.83], [0.0, 0.0, 19.87], [2.45, 3.39, 19.87], [2.48, 5.9, 19.9], [-5.77, 9.29, 21.92], [-1.12, 3.39, 21.96], [-5.8, 6.78, 21.96], [-1.05, 5.95, 21.99], [2.52, 5.97, 24.03], [2.44, 3.39, 24.02], [0.01, 0.03, 24.03], [0.01, 2.55, 24.09], [-1.08, 5.93, 26.1], [1.36, 6.73, 26.22], [-1.14, 3.42, 26.18], [-5.74, 9.28, 26.15], [-0.02, 2.71, 28.33], [4.58, 6.97, 27.81], [2.2, 3.72, 27.77], [2.35, 6.0, 28.48], [-4.75, 6.08, 6.97], [-4.97, 3.69, 7.74], [-2.65, 6.94, 7.77], [-2.37, 9.37, 7.24], [-8.19, 5.94, 9.39], [1.39, 6.76, 9.28], [-3.39, 10.2, 9.4], [-3.51, 2.55, 9.48], [-2.2, 9.36, 11.47], [-2.25, 6.79, 11.54], [0.19, 10.16, 11.53], [-4.67, 5.91, 11.51], [1.36, 9.29, 13.56], [-3.35, 10.16, 13.6], [1.33, 6.78, 13.6], [-8.18, 5.95, 13.63], [-4.61, 5.95, 15.65], [-4.69, 3.39, 15.69], [-2.24, 6.78, 15.69], [-2.2, 9.29, 15.72], [-3.32, 12.68, 17.74], [-5.8, 6.78, 17.78], [-3.35, 10.16, 17.78], [-3.49, 2.57, 17.81], [-2.16, 9.34, 19.83], [-2.24, 6.78, 19.87], [-4.69, 3.39, 19.87], [-4.65, 5.9, 19.9], [1.36, 9.29, 21.92], [-3.35, 10.16, 21.96], [1.33, 6.78, 21.96], [-8.18, 5.95, 21.99], [-4.62, 5.98, 24.05], [-4.69, 3.4, 24.02], [-2.24, 6.79, 24.03], [-2.2, 9.31, 24.07], [-8.18, 5.92, 26.07], [-5.74, 6.71, 26.29], [-3.38, 10.18, 26.14], [1.39, 9.31, 26.17], [-2.28, 9.5, 28.3], [-2.59, 6.96, 27.87], [-4.94, 3.74, 27.81], [-4.8, 6.0, 28.61], [-1.67, 7.3, 53.51], [-0.07, 7.87, 51.7], [0.68, 5.61, 51.28], [-1.67, 7.3, 50.05], [-0.92, 5.05, 49.64], [0.68, 5.61, 47.83], [-1.67, 7.3, 45.38], [-0.07, 7.87, 43.56], [0.68, 5.61, 43.15], [-1.67, 7.3, 41.92], [-0.92, 5.05, 41.5], [0.68, 5.61, 39.69], [-1.67, 7.3, 37.24], [-0.07, 7.87, 35.43], [0.68, 5.61, 35.01], [-1.67, 7.3, 33.78], [-0.92, 5.05, 33.37], [0.68, 5.61, 31.56], [-6.35, 10.69, 53.51], [-4.76, 11.26, 51.7], [-4.01, 9.0, 51.28], [-6.35, 10.69, 50.05], [-5.61, 8.43, 49.64], [-4.01, 9.0, 47.83], [-6.35, 10.69, 45.38], [-4.76, 11.26, 43.56], [-4.01, 9.0, 43.15], [-6.35, 10.69, 41.92], [-5.61, 8.43, 41.5], [-4.01, 9.0, 39.69], [-6.35, 10.69, 37.24], [-4.76, 11.26, 35.43], [-4.01, 9.0, 35.01], [-6.35, 10.69, 33.78], [-5.61, 8.43, 33.37], [-4.01, 9.0, 31.56], [1.53, 8.43, 53.51], [-1.77, 2.22, 51.7], [3.87, 6.74, 51.28], [1.53, 8.43, 50.05], [2.27, 6.18, 49.64], [3.87, 6.74, 47.83], [1.53, 8.43, 45.38], [-1.77, 2.22, 43.56], [3.87, 6.74, 43.15], [1.53, 8.43, 41.92], [2.27, 6.18, 41.5], [3.87, 6.74, 39.69], [1.53, 8.43, 37.24], [-1.77, 2.22, 35.43], [3.87, 6.74, 35.01], [1.53, 8.43, 33.78], [2.27, 6.18, 33.37], [3.87, 6.74, 31.56], [-3.16, 11.82, 53.51], [-6.46, 5.61, 51.7], [-0.82, 10.13, 51.28], [-3.16, 11.82, 50.05], [-2.41, 9.56, 49.64], [-0.82, 10.13, 47.83], [-3.16, 11.82, 45.38], [-6.46, 5.61, 43.56], [-0.82, 10.13, 43.15], [-3.16, 11.82, 41.92], [-2.41, 9.56, 41.5], [-0.82, 10.13, 39.69], [-3.16, 11.82, 37.24], [-6.46, 5.61, 35.43], [-0.82, 10.13, 35.01], [-3.16, 11.82, 33.78], [-2.41, 9.56, 33.37], [-0.82, 10.13, 31.56], [-0.18, 2.79, 53.51], [1.42, 3.35, 51.7], [-7.2, 7.87, 51.28], [-0.18, 2.79, 50.05], [-8.8, 7.3, 49.64], [-7.2, 7.87, 47.83], [-0.18, 2.79, 45.38], [1.42, 3.35, 43.56], [-7.2, 7.87, 43.15], [-0.18, 2.79, 41.92], [-8.8, 7.3, 41.5], [-7.2, 7.87, 39.69], [-0.18, 2.79, 37.24], [1.42, 3.35, 35.43], [-7.2, 7.87, 35.01], [-0.18, 2.79, 33.78], [-8.8, 7.3, 33.37], [-7.2, 7.87, 31.56], [-4.86, 6.18, 53.51], [-3.26, 6.74, 51.7], [-2.52, 4.48, 51.28], [-4.86, 6.18, 50.05], [-4.12, 3.92, 49.64], [-2.52, 4.48, 47.83], [-4.86, 6.18, 45.38], [-3.26, 6.74, 43.56], [-2.52, 4.48, 43.15], [-4.86, 6.18, 41.92], [-4.12, 3.92, 41.5], [-2.52, 4.48, 39.69], [-4.86, 6.18, 37.24], [-3.26, 6.74, 35.43], [-2.52, 4.48, 35.01], [-4.86, 6.18, 33.78], [-4.12, 3.92, 33.37], [-2.52, 4.48, 31.56]], "relaxed_positions_A": [[2.39, 6.08, 6.97], [2.16, 3.69, 7.74], [4.49, 6.94, 7.77], [-0.14, 2.6, 7.24], [-1.05, 5.94, 9.39], [-5.75, 6.76, 9.28], [-1.15, 3.43, 9.4], [-5.75, 9.33, 9.48], [0.04, 2.58, 11.47], [-0.01, 0.01, 11.54], [2.43, 3.39, 11.53], [2.46, 5.91, 11.51], [-5.77, 9.29, 13.56], [-1.12, 3.39, 13.6], [-5.8, 6.78, 13.6], [-1.05, 5.95, 13.63], [2.52, 5.95, 15.65], [2.45, 3.39, 15.69], [0.0, 0.0, 15.69], [0.03, 2.51, 15.72], [-1.08, 5.9, 17.74], [1.33, 6.78, 17.78], [-1.12, 3.39, 17.78], [-5.73, 9.34, 17.81], [0.07, 2.57, 19.83], [0.0, 0.0, 19.87], [2.45, 3.39, 19.87], [2.48, 5.9, 19.9], [-5.77, 9.29, 21.92], [-1.12, 3.39, 21.96], [-5.8, 6.78, 21.96], [-1.05, 5.95, 21.99], [2.52, 5.97, 24.03], [2.43, 3.39, 24.02], [0.01, 0.03, 24.03], [0.01, 2.55, 24.09], [-1.08, 5.93, 26.1], [1.36, 6.73, 26.22], [-1.14, 3.41, 26.19], [-5.74, 9.28, 26.15], [-0.03, 2.71, 28.34], [4.57, 6.97, 27.82], [2.19, 3.73, 27.77], [2.35, 6.01, 28.5], [-4.75, 6.08, 6.97], [-4.97, 3.69, 7.74], [-2.65, 6.94, 7.77], [-2.37, 9.37, 7.24], [-8.19, 5.94, 9.39], [1.39, 6.76, 9.28], [-3.39, 10.2, 9.4], [-3.51, 2.55, 9.48], [-2.2, 9.36, 11.47], [-2.25, 6.79, 11.54], [0.19, 10.16, 11.53], [-4.67, 5.91, 11.51], [1.36, 9.29, 13.56], [-3.35, 10.16, 13.6], [1.33, 6.78, 13.6], [-8.18, 5.95, 13.63], [-4.61, 5.95, 15.65], [-4.69, 3.39, 15.69], [-2.24, 6.78, 15.69], [-2.2, 9.29, 15.72], [-3.32, 12.68, 17.74], [-5.8, 6.78, 17.78], [-3.35, 10.16, 17.78], [-3.49, 2.57, 17.81], [-2.16, 9.34, 19.83], [-2.24, 6.78, 19.87], [-4.69, 3.39, 19.87], [-4.65, 5.9, 19.9], [1.36, 9.29, 21.92], [-3.35, 10.16, 21.96], [1.33, 6.78, 21.96], [-8.18, 5.95, 21.99], [-4.62, 5.97, 24.05], [-4.69, 3.4, 24.03], [-2.24, 6.79, 24.03], [-2.21, 9.31, 24.07], [-8.18, 5.92, 26.08], [-5.74, 6.7, 26.29], [-3.38, 10.18, 26.15], [1.39, 9.31, 26.18], [-2.28, 9.49, 28.31], [-2.6, 6.97, 27.86], [-4.95, 3.74, 27.8], [-4.8, 6.01, 28.62], [-1.67, 7.3, 53.51], [-0.07, 7.87, 51.7], [0.68, 5.61, 51.29], [-1.67, 7.3, 50.05], [-0.92, 5.05, 49.64], [0.68, 5.61, 47.83], [-1.67, 7.3, 45.38], [-0.07, 7.87, 43.56], [0.68, 5.61, 43.15], [-1.67, 7.3, 41.92], [-0.92, 5.05, 41.51], [0.68, 5.61, 39.69], [-1.67, 7.3, 37.24], [-0.07, 7.87, 35.42], [0.67, 5.61, 35.02], [-1.67, 7.3, 33.78], [-0.92, 5.04, 33.37], [0.67, 5.61, 31.56], [-6.35, 10.69, 53.51], [-4.76, 11.26, 51.7], [-4.01, 9.0, 51.29], [-6.35, 10.69, 50.05], [-5.61, 8.43, 49.64], [-4.01, 9.0, 47.83], [-6.35, 10.69, 45.38], [-4.76, 11.26, 43.56], [-4.01, 9.0, 43.15], [-6.35, 10.69, 41.92], [-5.61, 8.43, 41.51], [-4.01, 9.0, 39.69], [-6.35, 10.69, 37.24], [-4.76, 11.26, 35.42], [-4.01, 9.0, 35.02], [-6.35, 10.69, 33.77], [-5.61, 8.43, 33.37], [-4.01, 9.0, 31.54], [1.53, 8.43, 53.51], [-1.77, 2.22, 51.7], [3.87, 6.74, 51.29], [1.53, 8.43, 50.05], [2.27, 6.18, 49.64], [3.87, 6.74, 47.83], [1.53, 8.43, 45.38], [-1.77, 2.22, 43.56], [3.87, 6.74, 43.15], [1.53, 8.43, 41.92], [2.27, 6.18, 41.51], [3.87, 6.74, 39.69], [1.53, 8.43, 37.24], [-1.77, 2.22, 35.42], [3.87, 6.74, 35.02], [1.53, 8.43, 33.78], [2.27, 6.17, 33.38], [3.88, 6.75, 31.55], [-3.16, 11.82, 53.51], [-6.46, 5.61, 51.7], [-0.82, 10.13, 51.29], [-3.16, 11.82, 50.05], [-2.41, 9.56, 49.64], [-0.82, 10.13, 47.83], [-3.16, 11.82, 45.38], [-6.46, 5.61, 43.56], [-0.82, 10.13, 43.15], [-3.16, 11.82, 41.92], [-2.41, 9.56, 41.51], [-0.82, 10.13, 39.69], [-3.16, 11.82, 37.24], [-6.46, 5.61, 35.42], [-0.82, 10.13, 35.02], [-3.16, 11.82, 33.77], [-2.42, 9.56, 33.37], [-0.81, 10.13, 31.55], [-0.18, 2.79, 53.51], [1.42, 3.35, 51.7], [-7.2, 7.87, 51.29], [-0.18, 2.79, 50.05], [-8.8, 7.3, 49.64], [-7.2, 7.87, 47.83], [-0.18, 2.79, 45.38], [1.42, 3.35, 43.56], [-7.2, 7.87, 43.15], [-0.18, 2.79, 41.92], [-8.8, 7.3, 41.51], [-7.2, 7.87, 39.69], [-0.18, 2.79, 37.24], [1.42, 3.35, 35.42], [-7.2, 7.87, 35.02], [-0.18, 2.79, 33.78], [-8.8, 7.31, 33.37], [-7.2, 7.87, 31.53], [-4.86, 6.18, 53.51], [-3.26, 6.74, 51.7], [-2.52, 4.48, 51.29], [-4.86, 6.18, 50.05], [-4.12, 3.92, 49.64], [-2.52, 4.48, 47.83], [-4.86, 6.18, 45.38], [-3.26, 6.74, 43.56], [-2.52, 4.48, 43.15], [-4.86, 6.18, 41.92], [-4.12, 3.92, 41.51], [-2.52, 4.48, 39.69], [-4.86, 6.18, 37.24], [-3.26, 6.74, 35.42], [-2.52, 4.48, 35.02], [-4.86, 6.18, 33.77], [-4.11, 3.92, 33.37], [-2.52, 4.48, 31.54]], "largest_force_eV_per_A": 0.04}, "notes_on_the_results": {"warnings": ["Real CrSBr is an antiferromagnet, whose ferromagnetic layers alternate in direction."]}, "run_times": ["structure search with the learned potential PET-MAD and D3 (196 atoms): 293 s on 16 vCPUs (AMD EPYC).", "r²SCAN+rVV10 potentials and edges of a bulk crystal in our DFT code, 2 runs (6 to 8 atoms): 9 to 12 s each on 16 vCPUs (AMD EPYC).", "HSE06 band edges of a bulk crystal in our DFT code, 2 runs (6 to 8 atoms): 9 to 20 s each on 16 vCPUs (AMD EPYC, Intel Xeon).", "r²SCAN+rVV10 relaxation of a slab in our DFT code, 3 runs (88 to 196 atoms): 85 to 776 s each on 16 vCPUs (AMD EPYC, Intel Xeon).", "r²SCAN+rVV10 single point of a slab in our DFT code (196 atoms): 722 s on 60 vCPUs (Intel Xeon).", "r²SCAN+rVV10 single point of a slab in our DFT code, 2 runs (88 to 108 atoms): 62 to 220 s each on 16 vCPUs (AMD EPYC, Intel Xeon)."]}